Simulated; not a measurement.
{"material": "P2₁/c MoO₂(10-1) on Cmce BaSiN₂(010)", "family": "metals on semiconductors and insulators", "design": {"substrate": "BaSiN2", "film": "MoO2", "fit": 1}, "method": "One abrupt interface between two stoichiometric slabs in vacuum, at 0 K, with the film strained to the substrate. Indices are on the axes of each space group's standard setting. Each crystal was relaxed beforehand in r²SCAN+rVV10 in VASP. The learned potential PET-MAD ranked its faces and endings, and with D3 chose the arrangement, and but for magnetic metals and some other magnets set the film's thinning and inner displacements and each slab's far face, which DFT holds as they are. r²SCAN+rVV10 in our DFT code (PAW, 480 eV, dipole correction) relaxed up to 6 Å on each side of the interface, and the same atoms of each slab alone, for up to three pairs of endings. The values are those of the pair with the highest work of separation less the cost of its two cuts, which is the potential's less what the bare slabs gain in DFT. Band edges are those of the unstrained bulk crystals in HSE06, plus any spin–orbit shift from r²SCAN in VASP, lined up by the atoms' potentials in each slab's middle, and followed to the interface along any field there.", "check_against_measurements": {"summary": "The barriers were compared with published measurements on 249 pairs, whatever face was measured and with a pair's two barriers related by its measured gap, and were 0.45 eV off for electrons and 0.53 for holes (root mean square), with the largest misses on wide gaps. Their differences between two substrates under one metal beat predicting none, though for electrons only narrowly without the gaps of over 5 eV, but those between two metals on one substrate didn't: they were 0.44 eV off against 0.38, though 70% of those measured at 0.2 eV or more had the right sign. The works were compared with those of 62 pairs, mostly from liquid drops on ceramics or glass and then raised by 28% (the median by which the solid metals' calculated surface energies exceed their liquids' measured surface tensions), and were 0.76 J/m² too high on average, most of all on nitrides, SiC and diamond, and their differences were worse than predicting none (1.04 against 0.54 J/m²). The dipole is unchecked. Where two metals' barriers were calculated to differ by 0.65 eV or more, the measured difference was typically a third of that, so a ranking of metals is the calculation's, and may not hold in real contacts. The 25 electron barriers that were calculated at 0.6 eV or less, with 1.5 eV or more for holes, were 0.5 eV too low on average. About a fifth of the library was added after this comparison: most of its magnets, ordered alloys and semimetals, every crystal of over 24 atoms, and those with Pr, Nd or a noble gas. Eleven electron barriers with those metals, seven of them Cr's, were then 0.77 eV off, or 0.43 without Cr on BN, which was 2.2 eV too low. Three more were stopped unfinished.", "properties": {"electron barrier": {"bar": "missed, with an error in a change of substrate of 0.63 eV, against a bar of 0.40 and 1.31 for predicting no change", "least_change_taken_as_resolved": "0.65 eV"}, "hole barrier": {"bar": "missed, with an error in a change of substrate of 0.80 eV, against a bar of 0.40 and 1.71 for predicting no change", "least_change_taken_as_resolved": "0.8 eV"}}, "failed": {"a barrier's change between two metals on one substrate": "an error of 0.44 eV, against a bar of 0.40 and 0.38 for predicting no change", "work of separation": "an error in a change of 1.04 J/m², against a bar of 0.45 and 0.54 for predicting no change"}}, "known_limit": "Against measurements of liquid metals on crystals with a gap, this method's works of separation did worse than predicting no change. They are those of ideal, clean faces, and can be many times the measured ones, above all on diamond, SiC and nitrides. Our DFT code often warns that a k-mesh, which is shifted off Γ, lacks the crystal's symmetry. For 107 bulk crystals with that warning, the HSE06 gaps were within 0.1 eV of VASP's. Its effect on the slabs is untested.", "warnings": ["MoO₂ is taken to have no magnetic order, and so has no spin here, whether or not r²SCAN would give it a moment.", "Nothing tests how far the two crystals would react in time, or whether this interface could be grown. Other faces, endings or oxygen contents can give very different values."], "caution": "Some of these results are doubtful; see the notes after them.", "substrate": {"formula": "BaSiN2", "space_group": "Cmce", "lattice_lengths_A": [5.599, 11.371, 7.574], "face": "(010)", "cells_in_the_ending": 1, "outer_planes_before_relaxing": "Ba₂, N₄ at 0.7 Å, Si₂ at 1.3 Å, Si₂ at 2.4 Å", "on_the_relaxed_bare_face": "each element's outermost atom lies at a depth of 0.0 Å for Ba, 0.6 Å for N and 1.2 Å for Si", "hse06_gap_eV": 4.14, "r2scan_rvv10_gap_without_spin_orbit_coupling_eV": 3.4, "spin_orbit_coupling_included": true, "bare_ionisation_energy_eV": 2.33, "bare_electron_affinity_eV": -1.81}, "film": {"formula": "MoO2", "space_group": "P2_1/c", "lattice_lengths_A": [5.534, 4.865, 5.636], "face": "(10-1)", "cells_in_the_ending": 1, "outer_planes_before_relaxing": "O₂, Mo₂ at 1.1 Å, O₂ at 2.2 Å, O₂ at 2.5 Å (the cut goes through a plane of O₃, and leaves it partly filled, with O₂)", "on_the_relaxed_bare_face": "each element's outermost atom lies at a depth of 0.0 Å for O and 1.3 Å for Mo", "note": "The lattice lengths are the unstrained crystal's, and the bare levels the strained film's.", "bare_work_function_eV": 6.14}, "fit": "3 cells of MoO₂(10-1) on 2 of BaSiN₂(010), with [101] along [100], in 84.8 Å² and 218 atoms; the film is strained by +3.8% and +0.5% in the plane and −3.1% along its normal", "values": {"electron_barrier_eV": 3.72, "hole_barrier_eV": 0.42, "work_of_separation_J_per_m2": 0.91, "shortest_distance_across_A": 2.79, "interface_dipole_eV": 4.22}, "standard_errors": {"electron_barrier_eV": 0.2, "hole_barrier_eV": 0.2, "interface_dipole_eV": 0.2}, "definitions": {"electron_barrier_eV": "The substrate's conduction edge less the Fermi level.", "hole_barrier_eV": "The Fermi level less the substrate's valence edge.", "work_of_separation_J_per_m2": "The energy to part the interface into two relaxed slabs, with the film still strained.", "shortest_distance_across_A": "The shortest distance between an atom of the substrate and one of the film.", "interface_dipole_eV": "How far joining raises the film's levels against the substrate's, from where a common vacuum level puts them.", "standard_errors": "Rough allowances for tied endings, a field in a slab, charge in r²SCAN's bands or a semimetal's gap on the k-mesh. They aren't statistical, and leave out the method's own error."}, "search": ["the learned potential PET-MAD, with D3's dispersion, relaxed 32 placings, and has a work of separation of 0.87 J/m² for this one", "BaSiN₂ ends, before relaxing and in one cell of its face, in Ba₂, N₄ at 0.7 Å, Si₂ at 1.3 Å, Si₂ at 2.4 Å", "MoO₂ ends, before relaxing and in one cell of its face, in O₂, Mo₂ at 1.1 Å, O₂ at 2.2 Å, O₂ at 2.5 Å (the cut goes through a plane of O₃, and leaves it partly filled, with O₂)"], "other_endings": [], "bonding": "shortest distance across 2.79 Å (O–Ba, the film's atom first); contacts within 1.17 times their covalent radii and 0.7 Å of both atoms' shortest: O–Ba 9.4 per nm² at 2.79–3.03 Å", "structure": {"cell_A": [[5.599, 0.0, 0.0], [0.0, 15.148, 0.0], [0.0, 0.0, 50.4]], "symbols": "Ba Ba N N N N Si Si Si Si N N N N Ba Ba Ba Ba N N N N Si Si Si Si N N N N Ba Ba Ba Ba N N N N Si Si Si Si N N N N Ba Ba Ba Ba N N N N Si Si Si Si N N N N Ba Ba Ba Ba N N N N Si Si Si Si N N N N Ba Ba Ba Ba N N N N Si Si Si Si N N N N Ba Ba Ba Ba N N N N Si Si Si Si N N N N Ba Ba Ba Ba N N N N Si Si Si Si N N N N Ba Ba O O Mo Mo O O O O Mo Mo O O O O Mo Mo O O O O Mo Mo O O O O Mo Mo O O O O Mo Mo O O O O Mo Mo O O O O Mo Mo O O O O Mo Mo O O O O Mo Mo O O O O Mo Mo O O O O Mo Mo O O O O Mo Mo O O O O Mo Mo O O O O Mo Mo O O", "substrate_atoms": 128, "positions_from_the_learned_potential_A": [[2.8, 0.37, 7.58], [0.0, 3.43, 7.57], [2.8, 3.13, 8.29], [5.6, 0.67, 8.29], [1.4, 5.69, 8.37], [4.2, 5.69, 8.37], [2.8, 4.82, 8.85], [0.0, 6.56, 8.85], [2.8, 2.72, 10.02], [0.0, 1.09, 10.01], [4.2, 1.9, 10.58], [1.4, 1.9, 10.58], [2.8, 4.39, 10.59], [0.0, 6.99, 10.58], [2.8, 7.06, 11.31], [0.0, 4.32, 11.31], [0.0, 0.49, 13.26], [2.8, 3.3, 13.26], [0.0, 3.18, 13.97], [2.8, 0.61, 13.97], [4.2, 5.68, 14.02], [1.4, 5.68, 14.02], [0.0, 4.85, 14.57], [2.8, 6.51, 14.57], [5.6, 2.72, 15.69], [2.8, 1.06, 15.69], [1.4, 1.89, 16.23], [4.2, 1.89, 16.23], [0.0, 4.4, 16.28], [2.8, 6.96, 16.28], [5.6, 7.08, 17.0], [2.8, 4.28, 17.0], [2.8, 0.49, 18.94], [0.0, 3.3, 18.94], [2.8, 3.18, 19.66], [0.0, 0.61, 19.66], [1.4, 5.68, 19.71], [4.2, 5.68, 19.71], [2.8, 4.85, 20.25], [0.0, 6.51, 20.25], [2.8, 2.72, 21.37], [5.6, 1.06, 21.37], [4.2, 1.89, 21.92], [1.4, 1.89, 21.92], [2.8, 4.4, 21.97], [0.0, 6.96, 21.97], [2.8, 7.08, 22.68], [5.6, 4.28, 22.68], [5.6, 0.51, 24.69], [2.8, 3.24, 24.68], [0.01, 3.19, 25.32], [2.79, 0.57, 25.33], [4.2, 5.66, 25.28], [1.4, 5.66, 25.26], [0.01, 4.88, 25.89], [2.8, 6.44, 25.88], [0.0, 2.78, 27.07], [2.8, 1.01, 27.08], [1.4, 1.91, 27.52], [4.2, 1.91, 27.49], [0.01, 4.47, 27.6], [2.79, 6.87, 27.59], [0.01, 7.16, 28.56], [2.77, 4.19, 28.61], [2.8, 7.94, 7.58], [0.0, 11.01, 7.57], [2.8, 10.71, 8.29], [5.6, 8.24, 8.29], [1.4, 13.26, 8.37], [4.2, 13.26, 8.37], [2.8, 12.39, 8.85], [0.0, 14.13, 8.85], [2.8, 10.29, 10.02], [0.0, 8.66, 10.01], [4.2, 9.47, 10.58], [1.4, 9.48, 10.58], [2.8, 11.97, 10.59], [0.0, 14.56, 10.58], [2.8, 14.63, 11.31], [0.0, 11.89, 11.31], [0.0, 8.07, 13.26], [2.8, 10.87, 13.26], [0.0, 10.75, 13.97], [2.8, 8.19, 13.97], [4.2, 13.25, 14.02], [1.4, 13.25, 14.02], [0.0, 12.42, 14.57], [2.8, 14.09, 14.57], [5.6, 10.3, 15.69], [2.8, 8.64, 15.69], [1.4, 9.47, 16.23], [4.2, 9.47, 16.23], [0.0, 11.97, 16.28], [2.8, 14.54, 16.28], [5.6, 14.66, 17.0], [2.8, 11.85, 17.0], [2.8, 8.07, 18.94], [0.0, 10.87, 18.94], [2.8, 10.75, 19.66], [0.0, 8.19, 19.66], [1.4, 13.25, 19.71], [4.2, 13.25, 19.71], [2.8, 12.42, 20.25], [0.0, 14.09, 20.25], [2.8, 10.3, 21.37], [5.6, 8.64, 21.37], [4.2, 9.47, 21.92], [1.4, 9.47, 21.92], [2.8, 11.97, 21.97], [0.0, 14.54, 21.97], [2.8, 14.66, 22.68], [5.6, 11.85, 22.68], [0.0, 8.09, 24.68], [2.8, 10.82, 24.67], [5.59, 10.77, 25.32], [2.8, 8.13, 25.3], [4.19, 13.24, 25.31], [1.4, 13.24, 25.32], [5.59, 12.45, 25.92], [2.8, 14.04, 25.92], [5.59, 10.32, 27.06], [2.8, 8.55, 27.05], [1.39, 9.42, 27.46], [4.19, 9.42, 27.49], [5.59, 12.0, 27.62], [2.8, 14.48, 27.62], [0.03, 14.82, 28.59], [2.76, 11.65, 28.53], [4.01, 1.02, 42.83], [1.31, 1.44, 42.58], [5.37, 0.98, 41.51], [2.76, 1.03, 41.38], [1.27, 15.03, 40.63], [4.11, 14.97, 40.5], [5.45, 2.43, 40.34], [2.75, 2.49, 40.21], [1.15, 13.59, 39.19], [4.26, 3.44, 39.07], [2.67, 14.53, 38.2], [5.56, 14.66, 38.06], [1.3, 2.0, 37.98], [4.18, 1.92, 37.82], [2.58, 0.91, 36.9], [0.11, 0.99, 36.74], [4.12, 15.15, 35.83], [1.39, 15.05, 35.68], [2.74, 2.39, 35.58], [0.0, 2.52, 35.43], [4.03, 13.62, 34.6], [1.54, 3.46, 34.45], [5.54, 14.56, 33.45], [2.83, 14.61, 33.31], [4.18, 2.11, 33.08], [1.41, 1.99, 33.01], [5.51, 0.85, 32.28], [2.91, 0.89, 32.15], [1.35, 0.46, 31.01], [4.27, 0.75, 30.78], [4.01, 6.07, 42.83], [1.31, 6.49, 42.58], [5.37, 6.03, 41.51], [2.76, 6.08, 41.38], [1.27, 4.93, 40.63], [4.11, 4.88, 40.5], [5.45, 7.48, 40.34], [2.75, 7.54, 40.21], [1.15, 3.49, 39.19], [4.26, 8.49, 39.07], [2.67, 4.43, 38.2], [5.56, 4.56, 38.06], [1.3, 7.05, 37.98], [4.18, 6.97, 37.82], [2.58, 5.96, 36.9], [0.11, 6.04, 36.74], [4.12, 5.04, 35.82], [1.39, 4.94, 35.67], [2.75, 7.44, 35.59], [0.01, 7.57, 35.44], [4.02, 3.52, 34.57], [1.54, 8.51, 34.45], [5.55, 4.46, 33.41], [2.82, 4.52, 33.28], [4.2, 7.14, 33.09], [1.42, 7.02, 33.03], [5.52, 5.91, 32.24], [2.92, 5.97, 32.14], [1.38, 5.64, 30.92], [4.27, 5.87, 30.72], [4.01, 11.12, 42.83], [1.31, 11.54, 42.58], [5.37, 11.08, 41.51], [2.76, 11.13, 41.38], [1.27, 9.98, 40.63], [4.11, 9.93, 40.5], [5.45, 12.53, 40.34], [2.75, 12.59, 40.21], [1.15, 8.54, 39.19], [4.26, 13.53, 39.07], [2.67, 9.48, 38.2], [5.56, 9.61, 38.06], [1.3, 12.1, 37.98], [4.18, 12.02, 37.82], [2.58, 11.01, 36.9], [0.11, 11.09, 36.74], [4.12, 10.09, 35.81], [1.39, 9.99, 35.67], [2.75, 12.49, 35.61], [0.01, 12.63, 35.47], [4.04, 8.57, 34.57], [1.54, 13.56, 34.47], [5.56, 9.52, 33.39], [2.83, 9.55, 33.27], [4.2, 12.19, 33.14], [1.43, 12.07, 33.08], [5.54, 11.0, 32.25], [2.93, 11.04, 32.18], [1.41, 10.75, 30.96], [4.26, 11.04, 30.77]], "relaxed_positions_A": [[2.8, 0.37, 7.58], [0.0, 3.43, 7.57], [2.8, 3.13, 8.29], [5.6, 0.67, 8.29], [1.4, 5.69, 8.37], [4.2, 5.69, 8.37], [2.8, 4.82, 8.85], [0.0, 6.56, 8.85], [2.8, 2.72, 10.02], [0.0, 1.09, 10.01], [4.2, 1.9, 10.58], [1.4, 1.9, 10.58], [2.8, 4.39, 10.59], [0.0, 6.99, 10.58], [2.8, 7.06, 11.31], [0.0, 4.32, 11.31], [0.0, 0.49, 13.26], [2.8, 3.3, 13.26], [0.0, 3.18, 13.97], [2.8, 0.61, 13.97], [4.2, 5.68, 14.02], [1.4, 5.68, 14.02], [0.0, 4.85, 14.57], [2.8, 6.51, 14.57], [5.6, 2.72, 15.69], [2.8, 1.06, 15.69], [1.4, 1.89, 16.23], [4.2, 1.89, 16.23], [0.0, 4.4, 16.28], [2.8, 6.96, 16.28], [5.6, 7.08, 17.0], [2.8, 4.28, 17.0], [2.8, 0.49, 18.94], [0.0, 3.3, 18.94], [2.8, 3.18, 19.66], [0.0, 0.61, 19.66], [1.4, 5.68, 19.71], [4.2, 5.68, 19.71], [2.8, 4.85, 20.25], [0.0, 6.51, 20.25], [2.8, 2.72, 21.37], [5.6, 1.06, 21.37], [4.2, 1.89, 21.92], [1.4, 1.89, 21.92], [2.8, 4.4, 21.97], [0.0, 6.96, 21.97], [2.8, 7.08, 22.68], [5.6, 4.28, 22.68], [5.6, 0.53, 24.68], [2.8, 3.25, 24.67], [0.0, 3.21, 25.32], [2.8, 0.58, 25.33], [4.2, 5.67, 25.29], [1.4, 5.67, 25.29], [0.0, 4.89, 25.89], [2.8, 6.45, 25.89], [-0.0, 2.8, 27.06], [2.8, 1.03, 27.08], [1.4, 1.92, 27.47], [4.19, 1.92, 27.47], [0.0, 4.47, 27.61], [2.8, 6.89, 27.6], [-0.0, 7.14, 28.53], [2.8, 4.24, 28.59], [2.8, 7.94, 7.58], [0.0, 11.01, 7.57], [2.8, 10.71, 8.29], [5.6, 8.24, 8.29], [1.4, 13.26, 8.37], [4.2, 13.26, 8.37], [2.8, 12.39, 8.85], [0.0, 14.13, 8.85], [2.8, 10.29, 10.02], [0.0, 8.66, 10.01], [4.2, 9.47, 10.58], [1.4, 9.48, 10.58], [2.8, 11.97, 10.59], [0.0, 14.56, 10.58], [2.8, 14.63, 11.31], [0.0, 11.89, 11.31], [0.0, 8.07, 13.26], [2.8, 10.87, 13.26], [0.0, 10.75, 13.97], [2.8, 8.19, 13.97], [4.2, 13.25, 14.02], [1.4, 13.25, 14.02], [0.0, 12.42, 14.57], [2.8, 14.09, 14.57], [5.6, 10.3, 15.69], [2.8, 8.64, 15.69], [1.4, 9.47, 16.23], [4.2, 9.47, 16.23], [0.0, 11.97, 16.28], [2.8, 14.54, 16.28], [5.6, 14.66, 17.0], [2.8, 11.85, 17.0], [2.8, 8.07, 18.94], [0.0, 10.87, 18.94], [2.8, 10.75, 19.66], [0.0, 8.19, 19.66], [1.4, 13.25, 19.71], [4.2, 13.25, 19.71], [2.8, 12.42, 20.25], [0.0, 14.09, 20.25], [2.8, 10.3, 21.37], [5.6, 8.64, 21.37], [4.2, 9.47, 21.92], [1.4, 9.47, 21.92], [2.8, 11.97, 21.97], [0.0, 14.54, 21.97], [2.8, 14.66, 22.68], [5.6, 11.85, 22.68], [0.0, 8.1, 24.66], [2.8, 10.83, 24.66], [5.6, 10.8, 25.31], [2.8, 8.13, 25.3], [4.2, 13.26, 25.34], [1.4, 13.26, 25.34], [5.6, 12.46, 25.93], [2.8, 14.05, 25.94], [5.6, 10.34, 27.05], [2.8, 8.56, 27.03], [1.39, 9.43, 27.43], [4.2, 9.44, 27.43], [5.6, 12.0, 27.62], [2.8, 14.5, 27.64], [0.0, 14.83, 28.57], [2.79, 11.66, 28.5], [4.02, 0.99, 42.79], [1.32, 1.41, 42.54], [5.38, 0.95, 41.48], [2.77, 1.0, 41.35], [1.27, 15.0, 40.6], [4.11, 14.95, 40.46], [5.46, 2.4, 40.31], [2.76, 2.46, 40.17], [1.15, 13.56, 39.16], [4.26, 3.41, 39.04], [2.68, 14.5, 38.17], [5.56, 14.63, 38.02], [1.31, 1.97, 37.94], [4.18, 1.89, 37.79], [2.58, 0.88, 36.87], [0.11, 0.97, 36.7], [4.12, 15.1, 35.8], [1.39, 15.0, 35.67], [2.76, 2.34, 35.53], [0.01, 2.47, 35.37], [4.03, 13.58, 34.54], [1.57, 3.45, 34.41], [5.59, 14.52, 33.4], [2.82, 14.61, 33.28], [4.18, 2.07, 32.95], [1.42, 2.07, 32.91], [5.59, 0.84, 32.25], [2.81, 0.88, 32.12], [1.34, 0.58, 30.85], [4.26, 0.61, 30.83], [4.02, 6.04, 42.79], [1.32, 6.46, 42.54], [5.38, 6.0, 41.48], [2.77, 6.05, 41.35], [1.27, 4.9, 40.6], [4.11, 4.85, 40.46], [5.46, 7.45, 40.31], [2.76, 7.51, 40.17], [1.15, 3.46, 39.16], [4.26, 8.46, 39.04], [2.68, 4.41, 38.17], [5.56, 4.54, 38.02], [1.31, 7.02, 37.94], [4.18, 6.94, 37.79], [2.58, 5.93, 36.87], [0.11, 6.02, 36.7], [4.12, 4.99, 35.78], [1.39, 4.89, 35.66], [2.76, 7.4, 35.54], [0.01, 7.53, 35.38], [4.03, 3.48, 34.5], [1.56, 8.49, 34.41], [5.58, 4.42, 33.36], [2.82, 4.52, 33.23], [4.19, 7.1, 32.98], [1.41, 7.09, 32.95], [5.59, 5.9, 32.21], [2.81, 5.97, 32.1], [1.36, 5.77, 30.77], [4.25, 5.79, 30.76], [4.02, 11.09, 42.79], [1.32, 11.51, 42.54], [5.38, 11.05, 41.48], [2.77, 11.1, 41.35], [1.27, 9.95, 40.6], [4.11, 9.9, 40.46], [5.46, 12.5, 40.31], [2.76, 12.56, 40.17], [1.15, 8.51, 39.16], [4.26, 13.51, 39.04], [2.68, 9.45, 38.17], [5.56, 9.59, 38.02], [1.31, 12.07, 37.94], [4.18, 11.99, 37.79], [2.58, 10.98, 36.87], [0.11, 11.06, 36.7], [4.12, 10.04, 35.78], [1.39, 9.95, 35.65], [2.77, 12.45, 35.56], [0.02, 12.59, 35.41], [4.03, 8.53, 34.5], [1.57, 13.54, 34.45], [5.59, 9.48, 33.34], [2.82, 9.53, 33.22], [4.19, 12.16, 33.03], [1.42, 12.15, 33.0], [5.6, 10.99, 32.21], [2.82, 11.02, 32.16], [1.39, 10.9, 30.82], [4.22, 10.92, 30.8]], "largest_force_eV_per_A": 0.074}, "notes_on_the_results": {"warnings": ["Alone, the slab of BaSiN₂ has states deep in its gap, as a face that isn't fully reconstructed does. Its bare levels, the dipole and the work may therefore be far from a real surface's, and so may the line-up where the crystals hardly bond.", "The Fermi level has reached r²SCAN's own valence band, whose carriers hold it back, so the barriers are less sure. The edges are read just behind the relaxed atoms."]}, "run_times": ["structure search with the learned potential PET-MAD and D3 (218 atoms): 472 s on 16 vCPUs (AMD EPYC).", "r²SCAN+rVV10 potentials and edges of a bulk crystal in our DFT code (16 atoms): 5 s on 16 vCPUs (AMD EPYC).", "HSE06 band edges of a bulk crystal in our DFT code (16 atoms): 11 s on 16 vCPUs (Intel Xeon).", "r²SCAN+rVV10 relaxation of a slab in our DFT code, 3 runs (90 to 218 atoms): 188 to 2,663 s each on 16 vCPUs (AMD EPYC, Intel Xeon).", "r²SCAN+rVV10 single point of a slab in our DFT code, 3 runs (90 to 218 atoms): 73 to 553 s each on 16 vCPUs (AMD EPYC)."]}